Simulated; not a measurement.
{"series": "Diffusion of P in place of Si, with one Si vacancy, along grain boundaries of MoSi2 (C11b)", "what_changes": "the boundary", "about": "These values are gathered from the members' own records, and the series may have further members that aren't given here. A pair of members is compared in the methods that have both. The methods disagree on it if two put it in opposite orders, each by more than any stated margin, and it's otherwise too close to tell if one is within that margin. Signs are counted likewise. A percentage is null where the mean size is within the margin. Agreement between methods doesn't show that they're right.", "quantities": [{"quantity": "migration barrier in the easiest direction, in eV", "methods_and_checks": ["r²SCAN forms and saddles in the DFT code, from a learned potential's search, with the other methods as single points on those structures, scaled to their own lattices. They're at 0 K, with one defect in a small periodic cell. Each migration barrier counts from the lowest state in its own cell, so a boundary that binds the mover can have a higher one than the crystal and still carry more. A migration barrier leaves out the cost of forming the defect. Antisites weren't sought beside a guest, while one of the host's own defects stands for any small group that was found with that atom less or more. Too few measurements could be compared to pass or fail our migration barriers in conducting compounds. The mean error of r²SCAN was 1.56 eV for 3 loosely measured activation energies of guests in films of TiN (205% of their size, with all of ours too high). Such measurements disagree widely, and a film may have open gaps between its grains."], "members": [{"member": "(103)[010] symmetric tilt boundary", "r²SCAN": 1.8, "PBEsol": 1.7, "RPBE": 1.63}, {"member": "(211) twin boundary", "r²SCAN": 1.3, "PBEsol": 1.34, "RPBE": 1.22}, {"member": "(112)[1-10] symmetric tilt boundary", "r²SCAN": 1.79, "PBEsol": 1.9, "RPBE": 1.72}, {"member": "(114)[1-10] symmetric tilt boundary", "r²SCAN": 1.66, "PBEsol": 1.74, "RPBE": 1.59}], "agreement": {"margin": 0.05, "all methods": {"on_each_member's_sign": {"agree": 4, "disagree": 0}, "on_each_pair's_order": {"agree": 4, "disagree": 0, "too_close_to_tell": 2}}, "PBEsol against r²SCAN": {"on_each_member's_sign": {"agree": 4, "disagree": 0}, "on_each_pair's_order": {"agree": 4, "disagree": 0, "too_close_to_tell": 2}, "mean_difference": 0.0325, "mean_absolute_difference_as_percent_of_the_mean_size": 5.0, "mean_absolute_difference_in_changes_between_members_as_percent_of_their_mean_size": 41.1}, "RPBE against r²SCAN": {"on_each_member's_sign": {"agree": 4, "disagree": 0}, "on_each_pair's_order": {"agree": 4, "disagree": 0, "too_close_to_tell": 2}, "mean_difference": -0.0975, "mean_absolute_difference_as_percent_of_the_mean_size": 6.0, "mean_absolute_difference_in_changes_between_members_as_percent_of_their_mean_size": 19.0}}}, {"quantity": "segregation energy of the lowest state, in eV (negative where it's bound)", "methods_and_checks": [{"for": ["(103)[010] symmetric tilt boundary", "(211) twin boundary", "(114)[1-10] symmetric tilt boundary"], "about": "r²SCAN forms and saddles in the DFT code, from a learned potential's search, with the other methods as single points on those structures, scaled to their own lattices. They're at 0 K, with one defect in a small periodic cell. Each migration barrier counts from the lowest state in its own cell, so a boundary that binds the mover can have a higher one than the crystal and still carry more. A migration barrier leaves out the cost of forming the defect. Antisites weren't sought beside a guest, while one of the host's own defects stands for any small group that was found with that atom less or more. Too few measurements could be compared to pass or fail our migration barriers in conducting compounds. The mean error of r²SCAN was 1.56 eV for 3 loosely measured activation energies of guests in films of TiN (205% of their size, with all of ours too high). Such measurements disagree widely, and a film may have open gaps between its grains. The perfect crystal's energy, from which a segregation energy counts, is corrected to a cell of 432 sites, by a method's own change there, or else by that of r²SCAN (or RPBE, for RPBE+D4). In MoSi2 and WSi2 a defect's energy can converge slowly with the cell's size. So a weak binding's sign may differ at a lower coverage. "}, {"for": ["(112)[1-10] symmetric tilt boundary"], "about": "r²SCAN forms and saddles in the DFT code, from a learned potential's search, with the other methods as single points on those structures, scaled to their own lattices. They're at 0 K, with one defect in a small periodic cell. Each migration barrier counts from the lowest state in its own cell, so a boundary that binds the mover can have a higher one than the crystal and still carry more. A migration barrier leaves out the cost of forming the defect. Antisites weren't sought beside a guest, while one of the host's own defects stands for any small group that was found with that atom less or more. Too few measurements could be compared to pass or fail our migration barriers in conducting compounds. The mean error of r²SCAN was 1.56 eV for 3 loosely measured activation energies of guests in films of TiN (205% of their size, with all of ours too high). Such measurements disagree widely, and a film may have open gaps between its grains. In MoSi2 and WSi2 a defect's energy can converge slowly with the cell's size. So a weak binding's sign may differ at a lower coverage. For Si sites at this twin the two cells' errors mostly cancel, so the perfect crystal's usual cell is kept. "}], "members": [{"member": "(103)[010] symmetric tilt boundary", "r²SCAN": -1.46, "PBEsol": -1.39, "RPBE": -1.32}, {"member": "(211) twin boundary", "r²SCAN": -0.91, "PBEsol": -0.86, "RPBE": -0.76}, {"member": "(112)[1-10] symmetric tilt boundary", "r²SCAN": -1.89, "PBEsol": -2.09, "RPBE": -1.83}, {"member": "(114)[1-10] symmetric tilt boundary", "r²SCAN": -1.99, "PBEsol": -2.09, "RPBE": -1.92}], "agreement": {"margin": 0.05, "all methods": {"on_each_member's_sign": {"agree": 4, "disagree": 0}, "on_each_pair's_order": {"agree": 5, "disagree": 0, "too_close_to_tell": 1}}, "PBEsol against r²SCAN": {"on_each_member's_sign": {"agree": 4, "disagree": 0}, "on_each_pair's_order": {"agree": 5, "disagree": 0, "too_close_to_tell": 1}, "mean_difference": -0.045, "mean_absolute_difference_as_percent_of_the_mean_size": 6.7, "mean_absolute_difference_in_changes_between_members_as_percent_of_their_mean_size": 26.2}, "RPBE against r²SCAN": {"on_each_member's_sign": {"agree": 4, "disagree": 0}, "on_each_pair's_order": {"agree": 6, "disagree": 0}, "mean_difference": 0.105, "mean_absolute_difference_as_percent_of_the_mean_size": 6.7, "mean_absolute_difference_in_changes_between_members_as_percent_of_their_mean_size": 9.3}}}, {"quantity": "migration barrier in the easiest direction less the perfect crystal's, in eV", "methods_and_checks": ["r²SCAN forms and saddles in the DFT code, from a learned potential's search, with the other methods as single points on those structures, scaled to their own lattices. They're at 0 K, with one defect in a small periodic cell. Each migration barrier counts from the lowest state in its own cell, so a boundary that binds the mover can have a higher one than the crystal and still carry more. A migration barrier leaves out the cost of forming the defect. Antisites weren't sought beside a guest, while one of the host's own defects stands for any small group that was found with that atom less or more. Too few measurements could be compared to pass or fail our migration barriers in conducting compounds. The mean error of r²SCAN was 1.56 eV for 3 loosely measured activation energies of guests in films of TiN (205% of their size, with all of ours too high). Such measurements disagree widely, and a film may have open gaps between its grains."], "members": [{"member": "(103)[010] symmetric tilt boundary", "r²SCAN": 0.94, "PBEsol": 0.88, "RPBE": 0.86}, {"member": "(211) twin boundary", "r²SCAN": 0.44, "PBEsol": 0.52, "RPBE": 0.45}, {"member": "(112)[1-10] symmetric tilt boundary", "r²SCAN": 0.94, "PBEsol": 1.07, "RPBE": 0.95}, {"member": "(114)[1-10] symmetric tilt boundary", "r²SCAN": 0.8, "PBEsol": 0.91, "RPBE": 0.82}], "agreement": {"margin": 0.05, "all methods": {"on_each_member's_sign": {"agree": 4, "disagree": 0}, "on_each_pair's_order": {"agree": 4, "disagree": 0, "too_close_to_tell": 2}}, "PBEsol against r²SCAN": {"on_each_member's_sign": {"agree": 4, "disagree": 0}, "on_each_pair's_order": {"agree": 4, "disagree": 0, "too_close_to_tell": 2}, "mean_difference": 0.065, "mean_absolute_difference_as_percent_of_the_mean_size": 12.2, "mean_absolute_difference_in_changes_between_members_as_percent_of_their_mean_size": 36.6}, "RPBE against r²SCAN": {"on_each_member's_sign": {"agree": 4, "disagree": 0}, "on_each_pair's_order": {"agree": 4, "disagree": 0, "too_close_to_tell": 2}, "mean_difference": -0.01, "mean_absolute_difference_as_percent_of_the_mean_size": 3.8, "mean_absolute_difference_in_changes_between_members_as_percent_of_their_mean_size": 18.3}}}, {"quantity": "activation energy of that mover's dilute flux in the easiest direction less the perfect crystal's, in eV (with the segregation energy counted)", "methods_and_checks": [{"for": ["(103)[010] symmetric tilt boundary", "(114)[1-10] symmetric tilt boundary"], "about": "r²SCAN forms and saddles in the DFT code, from a learned potential's search, with the other methods as single points on those structures, scaled to their own lattices. They're at 0 K, with one defect in a small periodic cell. Each migration barrier counts from the lowest state in its own cell, so a boundary that binds the mover can have a higher one than the crystal and still carry more. A migration barrier leaves out the cost of forming the defect. Antisites weren't sought beside a guest, while one of the host's own defects stands for any small group that was found with that atom less or more. Too few measurements could be compared to pass or fail our migration barriers in conducting compounds. The mean error of r²SCAN was 1.56 eV for 3 loosely measured activation energies of guests in films of TiN (205% of their size, with all of ours too high). Such measurements disagree widely, and a film may have open gaps between its grains. The perfect crystal's energy, from which a segregation energy counts, is corrected to a cell of 432 sites, by a method's own change there, or else by that of r²SCAN (or RPBE, for RPBE+D4). In MoSi2 and WSi2 a defect's energy can converge slowly with the cell's size. So a weak binding's sign may differ at a lower coverage. "}, {"for": ["(112)[1-10] symmetric tilt boundary"], "about": "r²SCAN forms and saddles in the DFT code, from a learned potential's search, with the other methods as single points on those structures, scaled to their own lattices. They're at 0 K, with one defect in a small periodic cell. Each migration barrier counts from the lowest state in its own cell, so a boundary that binds the mover can have a higher one than the crystal and still carry more. A migration barrier leaves out the cost of forming the defect. Antisites weren't sought beside a guest, while one of the host's own defects stands for any small group that was found with that atom less or more. Too few measurements could be compared to pass or fail our migration barriers in conducting compounds. The mean error of r²SCAN was 1.56 eV for 3 loosely measured activation energies of guests in films of TiN (205% of their size, with all of ours too high). Such measurements disagree widely, and a film may have open gaps between its grains. In MoSi2 and WSi2 a defect's energy can converge slowly with the cell's size. So a weak binding's sign may differ at a lower coverage. For Si sites at this twin the two cells' errors mostly cancel, so the perfect crystal's usual cell is kept. "}], "members": [{"member": "(103)[010] symmetric tilt boundary", "r²SCAN": -0.52, "PBEsol": -0.51, "RPBE": -0.46}, {"member": "(112)[1-10] symmetric tilt boundary", "r²SCAN": -0.96, "PBEsol": -1.01, "RPBE": -0.88}, {"member": "(114)[1-10] symmetric tilt boundary", "r²SCAN": -1.19, "PBEsol": -1.18, "RPBE": -1.09}], "agreement": {"margin": 0.05, "all methods": {"on_each_member's_sign": {"agree": 3, "disagree": 0}, "on_each_pair's_order": {"agree": 3, "disagree": 0}}, "PBEsol against r²SCAN": {"on_each_member's_sign": {"agree": 3, "disagree": 0}, "on_each_pair's_order": {"agree": 3, "disagree": 0}, "mean_difference": -0.01, "mean_absolute_difference_as_percent_of_the_mean_size": 2.6, "mean_absolute_difference_in_changes_between_members_as_percent_of_their_mean_size": 9.0}, "RPBE against r²SCAN": {"on_each_member's_sign": {"agree": 3, "disagree": 0}, "on_each_pair's_order": {"agree": 3, "disagree": 0}, "mean_difference": 0.08, "mean_absolute_difference_as_percent_of_the_mean_size": 9.0, "mean_absolute_difference_in_changes_between_members_as_percent_of_their_mean_size": 6.0}}}]}